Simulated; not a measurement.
{"property": "nucleation of a metal on a surface: a small cluster, flat against heaped", "metal": "W", "atoms": 2, "substrate": "W(110)", "series": ["W clusters on W(110), by the number of atoms", "Clusters of 2 atoms on W(110), by the metal", "Clusters of 2 W atoms, by the substrate"], "slab": "The slab was cut from the bulk crystal, and its lowest 48 atoms are held. Its cell has 96 atoms.", "method": "Plane-wave PAW DFT, with a dipole correction, a 3×3 k-mesh and 0.15 eV of Gaussian smearing, from which the energies are extrapolated to none. r²SCAN+rVV10 (cutoff 450 eV) chose the structures. RPBE (420 eV) and PBEsol (420 eV) relaxed those again wherever they give a value, with no wider search. Each of these has its own lattice constant. In the DFT code each final energy had a search for lower electronic states with collinear spins, which doesn't try every magnetic order. There is no spin–orbit, zero-point or thermal term, and no vibrations were calculated. The free atom is in each method's lowest state, which needn't be the real atom's.", "search": "The learned potentials PET-MAD-S v1.6.0 and PET-OMat-S v1.0.0 (with D3) relaxed 200 random, grown and altered starts, and any that split or came within 4.3 Å of its periodic image was dropped. r²SCAN+rVV10 at 450 eV on a 2×2 k-mesh shifted off Γ began to relax 2 of their low structures, and went on with 1, of which 1 had the full settings. A potential also chose some of the relaxations' steps, but every structure here ends on DFT's own forces (at most 0.06 eV/Å, or 0.08 in the other relaxed methods).", "definitions": "A cluster is heaped if an atom sits on top of others, or stands over 1.2 Å above one and clearly further from the slab, so an upright one counts. Any other is called flat, and can be tilted, puckered or even three-dimensional. Either may be a saddle. One under which a bond of the slab has parted counts apart, as reacted. Reactions, alloying and defects weren't searched for. But for their difference, the energies are of the lower of flat and heaped, and a positive binding is a gain.", "known_errors": "This method missed our own marks against measurements. In r²SCAN+rVV10, dimers' binding on metals had a median error of 47% (0.09 eV; always guessing the measured median gives 34%), too strong in 6 of 14, with the right sign in 10 of 11 changes over 0.1 eV. Lone atoms' binding, nearly all on metals, had a median error of 26% (0.53 eV; always guessing the measured median gives 15%), too strong in 21 of 26, with the right sign in 48 of 62 changes over 0.1 eV. Whether the flat cluster of six is the lower gave the observed wetting in 50 of 59 pairs, and wrongly said 'wets' in 9 and 'does not wet' in 0, while guessing that metals alone are wetted gets 50. No nitride, silica or passivated face was among these. A search of twice the effort from another seed, on 25 random pairs of this sort, ended over 0.1 eV lower for 8 of 129 structures and as much higher for 1 (by at most 1.2 eV, or 11% of that one's binding against free atoms). It found 6 forms that the first hadn't, and missed 3. With a denser mesh (and a metal one layer thicker) or a wider sheet, the binding per atom of 12 clusters of four against free atoms moved by at most 0.09 eV (2%). Heaped less flat moved by at most 0.11 eV (10% of its mean size), but for one case whose new search missed the lowest heap, by 2.0 eV.", "energies_eV": {"binding per atom, against lone adatoms": {"r²SCAN+rVV10": 0.11, "RPBE": 0.1, "PBEsol": 0.17}, "binding of the last atom, against a lone adatom": {"r²SCAN+rVV10": 0.23, "RPBE": 0.2, "PBEsol": 0.35}, "energy per atom over the bulk metal": {"r²SCAN+rVV10": 1.34, "RPBE": 1.12, "PBEsol": 1.34}, "binding per atom, against free atoms": {"r²SCAN+rVV10": 7.01, "RPBE": 6.53, "PBEsol": 7.8}}, "agreement_on_the_sign": {"binding per atom, against lone adatoms": "all 3 methods agree"}, "forms_not_found": {"heaped": "The potentials' search gave no heaped structure, so DFT tried none."}, "structures_in_r²SCAN+rVV10": {"surface_cell_ang": [[10.95, -7.74], [7.3, 10.33]], "flat": {"shape": "a line", "raised_atoms": 0, "distances_between_neighbours_ang": [2.51], "each_atom's_nearest_in_the_slab_ang": ["W 2.45, W 2.54", "W 2.45, W 2.54"], "heights_over_the_clean_slab's_highest_atom_but_H_ang": [1.97, 1.97], "largest_move_of_a_slab_atom_but_H_ang": 0.09, "bader_charge_e": -0.33, "atoms'_Hirshfeld_moments_muB": [0.0, 0.0], "moment_of_the_cell_muB": 0.0, "work_function_eV": 4.42, "binding_within_the_cluster_lifted_off_and_frozen_eV": 2.88, "binding_of_that_frozen_cluster_to_the_slab_eV": 11.14, "distance_to_its_periodic_image_ang": 11.4, "atoms_from_its_middle_ang": ["W 1.26 -0.05 0.00", "W -1.26 0.05 0.00"], "nearest_slab_atoms_ang": ["W 0.45 -1.34 -1.91", "W -0.45 1.34 -1.92", "W 2.25 1.28 -1.92", "W -2.25 -1.28 -1.92", "W 3.19 -1.29 -1.88", "W -3.19 1.29 -1.88"]}}, "lone_adatom": {"binding_against_the_free_atom_eV": {"r²SCAN+rVV10": 6.9, "RPBE": 6.43, "PBEsol": 7.63}, "in_r²SCAN+rVV10": {"each_atom's_nearest_in_the_slab_ang": ["W 2.45, W 2.45, W 2.78, W 2.79"], "heights_over_the_clean_slab's_highest_atom_but_H_ang": [1.83], "largest_move_of_a_slab_atom_but_H_ang": 0.13, "bader_charge_e": -0.21, "atoms'_Hirshfeld_moments_muB": [0.0], "moment_of_the_cell_muB": 0.0, "work_function_eV": 4.61}}, "free_atom's_unpaired_electrons": {"r²SCAN+rVV10": 6.0, "RPBE": 6.0, "PBEsol": 6.0}, "bulk_metal_cohesive_energy_eV": {"r²SCAN+rVV10": 8.35, "RPBE": 7.65, "PBEsol": 9.14}, "clean_slab_in_r²SCAN+rVV10": {"work_function_eV": 4.98}, "run_times": ["search for a cluster's structures on the learned potential PET-MAD-S v1.6.0, 2 runs (97 to 98 atoms): 134 to 216 s each on 8 vCPUs (AMD EPYC, Intel Xeon).", "search for a cluster's structures on the learned potential PET-OMat-S v1.0.0, 2 runs (97 to 98 atoms): 86 to 198 s each on 8 vCPUs (Intel Xeon).", "r²SCAN+rVV10 points of a first look at a cluster (first steps chosen on PET-MAD-S v1.6.0, corrected to them), in the DFT code, 2 runs (97 to 98 atoms): 210 to 252 s each on 16 vCPUs (AMD EPYC).", "r²SCAN+rVV10 points of a first look at a cluster (first steps chosen on PET-OMat-S v1.0.0, corrected to them), in the DFT code, 2 runs (97 to 98 atoms): 198 to 230 s each on 16 vCPUs (AMD EPYC).", "r²SCAN+rVV10 points that relax a cluster, with the search for lower states (first steps chosen on PET-OMat-S v1.0.0, corrected to them), in the DFT code (98 atoms): 370 s on 32 vCPUs (AMD EPYC).", "RPBE points that relax a cluster, with the search for lower states (first steps chosen on PET-OMat-S v1.0.0, corrected to them), in the DFT code (98 atoms): 169 s on 32 vCPUs (AMD EPYC).", "PBEsol points that relax a cluster, with the search for lower states (first steps chosen on PET-OMat-S v1.0.0, corrected to them), in the DFT code (98 atoms): 168 s on 32 vCPUs (AMD EPYC).", "r²SCAN+rVV10 single points of a cluster lifted off its slab, with the search for lower states, in the DFT code (2 atoms): 88 s on 8 vCPUs (AMD EPYC).", "r²SCAN+rVV10 relaxation of a bulk metal in the DFT code (1 atoms): 9 s on 8 vCPUs (AMD EPYC).", "r²SCAN+rVV10 relaxation of a clean slab (96 atoms): 824 s on 16 vCPUs (AMD EPYC).", "test of whether clusters break a slab's bonds, on the learned potential PET-MAD-S v1.6.0 (100 atoms): 142 s on 4 vCPUs (AMD EPYC).", "test of whether clusters break a slab's bonds, on the learned potential PET-OMat-S v1.0.0 (100 atoms): 92 s on 4 vCPUs (AMD EPYC).", "r²SCAN+rVV10 points that relax a cluster (first steps chosen on PET-MAD-S v1.6.0, corrected to them), in the DFT code (97 atoms): 245 s on 8 vCPUs (AMD EPYC).", "r²SCAN+rVV10 points that relax a cluster, with the search for lower states (first steps chosen on PET-MAD-S v1.6.0, corrected to them), in the DFT code (97 atoms): 520 s on 32 vCPUs (AMD EPYC).", "RPBE relaxation of a bulk metal in the DFT code (1 atoms): 7 s on 8 vCPUs (AMD EPYC).", "RPBE relaxation of a clean slab, 2 runs (96 atoms): 51 to 426 s each on 16 vCPUs (AMD EPYC).", "RPBE points that relax a cluster, with the search for lower states (first steps chosen on PET-MAD-S v1.6.0, corrected to them), in the DFT code (97 atoms): 181 s on 32 vCPUs (AMD EPYC).", "PBEsol relaxation of a bulk metal in the DFT code (1 atoms): 8 s on 8 vCPUs (AMD EPYC).", "PBEsol relaxation of a clean slab, 2 runs (96 atoms): 50 to 368 s each on 16 vCPUs (AMD EPYC).", "PBEsol points that relax a cluster, with the search for lower states (first steps chosen on PET-MAD-S v1.6.0, corrected to them), in the DFT code (97 atoms): 183 s on 32 vCPUs (AMD EPYC).", "r²SCAN+rVV10 single point of a clean slab, with the search for lower states, in the DFT code (96 atoms): 764 s on 16 vCPUs (AMD EPYC).", "r²SCAN+rVV10 states of a free atom in the DFT code (1 atoms): 31 s on 8 vCPUs (AMD EPYC).", "RPBE single point of a clean slab, with the search for lower states, in the DFT code (96 atoms): 435 s on 16 vCPUs (AMD EPYC).", "RPBE states of a free atom in the DFT code (1 atoms): 13 s on 8 vCPUs (AMD EPYC).", "PBEsol single point of a clean slab, with the search for lower states, in the DFT code (96 atoms): 374 s on 16 vCPUs (AMD EPYC).", "PBEsol states of a free atom in the DFT code (1 atoms): 13 s on 8 vCPUs (AMD EPYC)."]}